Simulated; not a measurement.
{"property": "how strain changes a point defect's energies", "host": "bixbyite In2O3", "formula": "In2O3", "defect": "an interstitial O paired with an interstitial O", "symbol": "O_i–O_i", "method": "Plane-wave PAW DFT, in a supercell of 160 sites with one k-point away from Γ, Gaussian smearing of 0.01 eV and no symmetry, at 0 K and without vibrations, dispersion or spin–orbit coupling. Each charge starts from its own lowest site, structure and spin, which a search of many sites, rebonded shapes and random moves had found in r²SCAN and HSE06, without strain and with an older build. HSE06 relaxed the atoms to 0.005 eV/Å without strain, and to 0.01 at each strain of the series. DD-r²SCAN, r²SCAN and HSEsol each moved the atoms again, without strain. Each method has its own lattice and elastic constants, and its cutoff's middle is 510 eV in HSE06, 570 eV in DD-r²SCAN, 570 eV in r²SCAN and 570 eV in HSEsol. DD-r²SCAN is a dielectric-dependent global hybrid on r²SCAN, whose 23.2% of exact exchange is the inverse of r²SCAN's optical permittivity. Each relaxed cell was searched for lower electronic states, with an open shell's net spin held. A strained one starts from the unstrained structure and magnetic order, so another form may come lower under strain. Dipoles come from the stress less the perfect supercell's, averaged over the defect's own symmetry. Charged formation energies have Kumagai and Oba's correction, with r²SCAN's static permittivity and its slope in the strain. Their dipoles take the band edge's own slope, in place of the program's estimated offset.", "known_error": "Against measurements, and as a share of their mean size, HSE06 missed the volumes of 12 dopants in Si, Ge, GaAs and diamond by 20% on average, the pressure shifts of 16 levels in Si, Ge, GaAs and InP by 19%, and the traceless dipoles of 6 defects in Si and diamond by 26%, with every clear sign right. Most of those levels' shifts are largely the band's own. No other host was checked, and so no oxide or nitride.", "definitions": "Strain and stress are positive in tension. The conventional cell's a lies along x and its b in the plane of x and y, and tensors are listed as xx, yy, zz, yz, xz and xy. The elastic dipole is minus the formation energy's slope in the strain, with the atoms' chemical potentials fixed. The relaxation volume is that energy's slope in the pressure, where 1 Å³ is 6.24 meV/GPa. It's the crystal's change of volume at a fixed number of sites. An atom's listed neighbours are only its nearest, and may leave out bonds that are over about a tenth longer. A charged defect's values depend on where its electrons go, and have the Fermi level tied to the valence band's top unless they name the conduction band. Where a strain splits either edge, dipoles and slopes take its mean, while the series takes the highest valence state and the lowest conduction one. Under biaxial strain the crystal is a film on the named plane with a free face, and under uniaxial stress a bar along the named direction with free sides, both by linear elasticity. Slopes are for the printed orientation under each equivalent plane or direction. The series takes at each sign the one that lowers the energy most, as if the defect could turn. Each charge is oriented and turned by itself, so the difference of two charges' printed slopes needn't be a level's. The values hold only for the printed form and its copies under the host's symmetry. Any form on an unlike site or along an unlike bond wasn't strained, though it can lie close in energy and have slopes of the other sign.", "notes": ["At the charge +2: In the search this pair lay above its separated parts at every Fermi level, so it isn't bound, and would last only while they can't move.", "All the methods share a supercell and k-point that needn't have the host's symmetry. Where an unpaired electron has nearly equal orbitals to choose from, that can pick one or turn the dipole.", "r²SCAN has no value for the charge +1, since its spin was shared out differently."], "host_crystal": {"space_group": "Ia-3", "a_b_c_Å": {"HSE06": [10.139, 10.139, 10.139], "DD-r²SCAN": [10.079, 10.079, 10.079], "r²SCAN": [10.157, 10.157, 10.157], "HSEsol": [10.058, 10.058, 10.058]}, "volume_per_atom_Å3": {"HSE06": 13.03, "DD-r²SCAN": 12.8, "r²SCAN": 13.1, "HSEsol": 12.72}, "bulk_modulus_GPa": {"HSE06": 171, "DD-r²SCAN": 186, "r²SCAN": 169, "HSEsol": 183}, "elastic_constants_in_HSE06_GPa": {"C11": 260, "C12": 127, "C44": 67}, "band_gap_eV": {"HSE06": 2.64, "DD-r²SCAN": 3.67, "r²SCAN": 1.67, "HSEsol": 2.68}, "gap_under_pressure_meV_per_GPa": {"HSE06": 37.1, "DD-r²SCAN": 35.6, "r²SCAN": 33.7, "HSEsol": 34.7}, "dipole_to_add_per_unit_charge_for_the_conduction_band_in_HSE06_eV": [6.3, 6.3, 6.3, 0.0, 0.0, 0.0]}, "states": [{"charge": 2, "net_spin_μB": 0, "structure_in_HSE06": {"point_group_within_0.1_Å": "1", "in_words": "One O lies between the sites, with 2 O at 1.39 to 1.42 Å. One O lies between the sites, with 2 O at 1.40 to 1.42 Å. The host's other largest moves are O by 0.54 Å, In by 0.53 Å, O by 0.51 Å and In by 0.39 Å.", "nearest_atoms_Å": ["O -0.34 0.54 0.32", "O 0.34 -0.54 -0.32", "O -0.34 1.61 -0.56", "O 1.62 -0.06 -0.59", "In 0.48 -2.26 1.24", "In 0.32 0.58 -2.42"]}, "Bader_charges_and_volumes_in_HSE06": "O -0.14 e and 8.0 Å³; O -0.18 e and 8.6 Å³; the perfect host's In +1.97 e and 12.1 Å³; the perfect host's O -1.32 e and 13.6 Å³", "elastic_dipole_eV": {"HSE06": [16.8, 17.8, 23.7, -3.4, -1.9, 2.4], "DD-r²SCAN": [17.4, 18.4, 24.3, -3.4, -2.0, 2.6], "r²SCAN": [17.4, 17.9, 23.5, -2.6, -2.0, 2.1], "HSEsol": [17.2, 18.2, 23.9, -3.3, -2.0, 2.5]}, "relaxation_volume_Å3": {"HSE06": 18.2, "DD-r²SCAN": 17.3, "r²SCAN": 18.6, "HSEsol": 17.3}, "relaxation_volume_with_the_Fermi_level_at_the_conduction_band_Å3": {"HSE06": 30.1, "DD-r²SCAN": 28.6, "r²SCAN": 29.4, "HSEsol": 28.4}, "slopes_of_the_formation_energy": {"meV_per_%_of_biaxial_strain": {"(0 0 1)": {"HSE06": -115, "DD-r²SCAN": -113, "r²SCAN": -118, "HSEsol": -111}, "(0 1 0)": {"HSE06": -231, "DD-r²SCAN": -230, "r²SCAN": -230, "HSEsol": -227}, "(1 0 0)": {"HSE06": -250, "DD-r²SCAN": -251, "r²SCAN": -240, "HSEsol": -247}}, "meV_per_%_of_strain_under_uniaxial_stress": {"[1 1 0]": {"HSE06": -71, "DD-r²SCAN": -73, "r²SCAN": -68, "HSEsol": -71}, "[1 -1 0]": {"HSE06": -7, "DD-r²SCAN": -5, "r²SCAN": -12, "HSEsol": -5}, "[1 0 -1]": {"HSE06": -103, "DD-r²SCAN": -106, "r²SCAN": -104, "HSEsol": -104}, "[1 0 1]": {"HSE06": -53, "DD-r²SCAN": -53, "r²SCAN": -52, "HSEsol": -51}, "[0 1 -1]": {"HSE06": -129, "DD-r²SCAN": -131, "r²SCAN": -116, "HSEsol": -128}, "[0 1 1]": {"HSE06": -40, "DD-r²SCAN": -42, "r²SCAN": -47, "HSEsol": -41}}}}, {"charge": 1, "net_spin_μB": 1, "structure_in_HSE06": {"point_group_within_0.04_Å": "1", "in_words": "One O lies between the sites, with 1 O at 1.45 Å, 1 In at 2.08 Å and 1 In at 2.24 Å. One O lies between the sites, with 1 O at 1.31 Å and 1 In at 2.20 Å. The host's other largest moves are O by 0.54 Å, O by 0.47 Å, In by 0.38 Å and In by 0.35 Å. The largest moments, in μB, are 0.54 on O and 0.35 on O.", "nearest_atoms_Å": ["O -0.54 1.12 0.44", "O 0.53 -1.12 -0.43", "O 1.27 -0.93 0.64", "O 0.64 1.96 0.33", "In -0.63 -0.06 2.14", "In -1.01 -2.69 -0.42", "In -0.85 2.68 -1.15"]}, "Bader_charges_and_volumes_in_HSE06": "O -0.68 e and 11.2 Å³; O -0.34 e and 10.2 Å³", "elastic_dipole_eV": {"HSE06": [18.4, 19.9, 19.9, -4.5, 0.4, 3.5], "DD-r²SCAN": [18.9, 20.6, 20.5, -4.7, 0.6, 3.7], "HSEsol": [18.5, 20.1, 20.2, -4.6, 0.5, 3.5]}, "relaxation_volume_Å3": {"HSE06": 18.2, "DD-r²SCAN": 17.2, "HSEsol": 17.2}, "relaxation_volume_with_the_Fermi_level_at_the_conduction_band_Å3": {"HSE06": 24.1, "DD-r²SCAN": 22.9, "HSEsol": 22.7}, "slopes_of_the_formation_energy": {"meV_per_%_of_biaxial_strain": {"(0 0 1), (0 1 0)": {"HSE06": -189, "DD-r²SCAN": -187, "HSEsol": -183}, "(1 0 0)": {"HSE06": -219, "DD-r²SCAN": -221, "HSEsol": -215}}, "meV_per_%_of_strain_under_uniaxial_stress": {"[1 1 0]": {"HSE06": -110, "DD-r²SCAN": -112, "HSEsol": -108}, "[1 -1 0]": {"HSE06": -18, "DD-r²SCAN": -17, "HSEsol": -16}, "[1 0 -1]": {"HSE06": -58, "DD-r²SCAN": -57, "HSEsol": -56}, "[1 0 1]": {"HSE06": -69, "DD-r²SCAN": -71, "HSEsol": -70}, "[0 1 -1]": {"HSE06": -133, "DD-r²SCAN": -138, "HSEsol": -134}, "[0 1 1]": {"HSE06": -15, "DD-r²SCAN": -15, "HSEsol": -13}}}}, {"charge": 0, "net_spin_μB": 0, "structure_in_HSE06": {"point_group_within_0.1_Å": "1", "in_words": "One O lies between the sites, with 1 O at 1.45 Å and 2 In at 2.09 to 2.17 Å. One O has 1 O at 1.45 Å and 3 In at 2.14 to 2.26 Å, and lies 0.57 Å from a site of O, which in the perfect crystal has 4 neighbours at a mean 2.18 Å. One O lies between the sites, with 1 O at 1.45 Å and 2 In at 2.09 to 2.14 Å. The host's other largest moves are O by 0.50 Å.", "nearest_atoms_Å": ["O -0.95 1.52 0.22", "O 0.78 -0.63 0.54", "O 0.17 -0.88 -0.76", "O 0.31 2.21 0.04", "In -0.90 0.13 1.78", "In -1.28 -2.39 -0.70", "In 1.46 -2.33 1.66", "In 1.51 0.75 -1.09", "In -1.21 2.89 -1.44"]}, "Bader_charges_and_volumes_in_HSE06": "O -0.69 e and 11.2 Å³; O -0.75 e and 10.7 Å³; O -0.70 e and 11.2 Å³", "elastic_dipole_eV": {"HSE06": [16.9, 17.6, 18.7, -3.8, 1.6, 2.3], "DD-r²SCAN": [17.4, 18.5, 19.2, -4.1, 1.6, 2.6], "r²SCAN": [16.2, 17.2, 18.0, -3.8, 1.5, 2.3], "HSEsol": [17.1, 17.9, 18.9, -4.0, 1.6, 2.4]}, "relaxation_volume_Å3": {"HSE06": 16.6, "DD-r²SCAN": 15.8, "r²SCAN": 16.2, "HSEsol": 15.8}, "slopes_of_the_formation_energy": {"meV_per_%_of_biaxial_strain": {"(0 0 1)": {"HSE06": -163, "DD-r²SCAN": -165, "r²SCAN": -155, "HSEsol": -159}, "(0 1 0)": {"HSE06": -184, "DD-r²SCAN": -180, "r²SCAN": -170, "HSEsol": -179}, "(1 0 0)": {"HSE06": -198, "DD-r²SCAN": -200, "r²SCAN": -190, "HSEsol": -195}}, "meV_per_%_of_strain_under_uniaxial_stress": {"[1 1 0]": {"HSE06": -85, "DD-r²SCAN": -91, "r²SCAN": -83, "HSEsol": -86}, "[1 -1 0]": {"HSE06": -25, "DD-r²SCAN": -23, "r²SCAN": -23, "HSEsol": -22}, "[1 0 -1]": {"HSE06": -41, "DD-r²SCAN": -40, "r²SCAN": -38, "HSEsol": -40}, "[1 0 1]": {"HSE06": -83, "DD-r²SCAN": -83, "r²SCAN": -77, "HSEsol": -82}, "[0 1 -1]": {"HSE06": -117, "DD-r²SCAN": -122, "r²SCAN": -115, "HSEsol": -119}, "[0 1 1]": {"HSE06": -17, "DD-r²SCAN": -15, "r²SCAN": -14, "HSEsol": -14}}}}, {"charge": -2, "net_spin_μB": 0, "structure_in_HSE06": {"point_group_within_0.1_Å": "1", "in_words": "One O lies between the sites, with 4 In at 2.12 to 2.15 Å and 2 O at 2.54 to 2.55 Å. One O lies between the sites, with 1 O at 1.46 Å and 2 In at 2.09 to 2.14 Å. The host's other largest moves are O by 0.52 Å, In by 0.37 Å, O by 0.33 Å and O by 0.31 Å.", "nearest_atoms_Å": ["O 1.41 -1.90 0.08", "O -1.41 1.90 -0.08", "O 1.52 -0.62 0.76", "In -0.12 -1.87 -1.35", "In -2.74 2.90 1.24", "In -2.39 0.59 -1.44", "In 3.05 -2.18 1.42", "In -0.18 0.69 1.21", "In -0.08 3.26 -1.07", "O -3.87 1.26 -0.04", "O -1.33 4.37 0.53"]}, "Bader_charges_and_volumes_in_HSE06": "O -1.30 e and 11.3 Å³; O -0.73 e and 11.2 Å³", "elastic_dipole_eV": {"HSE06": [20.7, 19.4, 18.9, 1.9, 0.8, 0.2], "DD-r²SCAN": [21.4, 19.6, 19.5, 2.0, 1.0, 0.0], "r²SCAN": [19.7, 17.9, 17.8, 1.7, 1.0, -0.1], "HSEsol": [20.7, 19.3, 18.8, 1.8, 1.0, 0.0]}, "relaxation_volume_Å3": {"HSE06": 18.4, "DD-r²SCAN": 17.4, "r²SCAN": 17.5, "HSEsol": 17.1}, "relaxation_volume_with_the_Fermi_level_at_the_conduction_band_Å3": {"HSE06": 6.5, "DD-r²SCAN": 6.0, "r²SCAN": 6.7, "HSEsol": 6.0}, "slopes_of_the_formation_energy": {"meV_per_%_of_biaxial_strain": {"(0 0 1)": {"HSE06": -217, "DD-r²SCAN": -214, "r²SCAN": -198, "HSEsol": -209}, "(0 1 0)": {"HSE06": -206, "DD-r²SCAN": -211, "r²SCAN": -196, "HSEsol": -200}, "(1 0 0)": {"HSE06": -181, "DD-r²SCAN": -175, "r²SCAN": -159, "HSEsol": -171}}, "meV_per_%_of_strain_under_uniaxial_stress": {"[1 1 0]": {"HSE06": -75, "DD-r²SCAN": -74, "r²SCAN": -66, "HSEsol": -71}, "[1 -1 0]": {"HSE06": -71, "DD-r²SCAN": -73, "r²SCAN": -69, "HSEsol": -72}, "[1 0 -1]": {"HSE06": -59, "DD-r²SCAN": -59, "r²SCAN": -53, "HSEsol": -56}, "[1 0 1]": {"HSE06": -79, "DD-r²SCAN": -86, "r²SCAN": -80, "HSEsol": -81}, "[0 1 -1]": {"HSE06": -36, "DD-r²SCAN": -34, "r²SCAN": -32, "HSEsol": -34}, "[0 1 1]": {"HSE06": -86, "DD-r²SCAN": -87, "r²SCAN": -77, "HSEsol": -82}}}}], "levels": [{"transition": "(+2/+1)", "above_the_valence_band_eV": {"HSE06": 0.69, "DD-r²SCAN": 0.94, "HSEsol": 0.79}, "growth_of_its_distance_from_the_valence_band_meV_per_GPa": {"HSE06": 0, "DD-r²SCAN": 0, "HSEsol": -1}, "growth_of_its_distance_from_the_conduction_band_meV_per_GPa": {"HSE06": 37, "DD-r²SCAN": 36, "HSEsol": 35}}, {"transition": "(+1/0)", "above_the_valence_band_eV": {"HSE06": 1.1, "DD-r²SCAN": 1.52, "HSEsol": 1.06}, "growth_of_its_distance_from_the_valence_band_meV_per_GPa": {"HSE06": -10, "DD-r²SCAN": -9, "HSEsol": -9}, "growth_of_its_distance_from_the_conduction_band_meV_per_GPa": {"HSE06": 47, "DD-r²SCAN": 44, "HSEsol": 43}}, {"transition": "(0/-2)", "above_the_valence_band_eV": {"HSE06": 2.41, "DD-r²SCAN": 2.84, "r²SCAN": 1.58, "HSEsol": 2.42}, "growth_of_its_distance_from_the_valence_band_meV_per_GPa": {"HSE06": 6, "DD-r²SCAN": 5, "r²SCAN": 4, "HSEsol": 4}, "growth_of_its_distance_from_the_conduction_band_meV_per_GPa": {"HSE06": 31, "DD-r²SCAN": 31, "r²SCAN": 30, "HSEsol": 30}}], "agreement_of_the_methods": "Each of the defect's volumes and slopes has 3 to 4 methods. Of the 47 that aren't close to zero, they agree on every sign, and their range is a median 7% of the largest size. They differ on the order of the charges' volumes.", "series_in_HSE06": {"hydrostatic_pressure": {"volume_change_%": [-1.5, 0.0, 1.5], "pressure_GPa": [2.66, 0.0, -2.47], "band_gap_eV": [2.734, 2.637, 2.543], "charge_+2": {"change_in_formation_energy_meV": [294, 0, -285], "the_same_at_the_conduction_band_meV": [487, 0, -474], "mean_distance_from_O_to_its_2_nearest_O_Å": [1.402, 1.405, 1.406]}, "charge_+1": {"change_in_formation_energy_meV": [295, 0, -286], "the_same_at_the_conduction_band_meV": [391, 0, -381], "mean_distance_from_O_to_its_1_nearest_O_Å": [1.381, 1.381, 1.382]}, "charge_0": {"change_in_formation_energy_meV": [271, 0, -262], "mean_distance_from_O_to_its_1_nearest_O_Å": [1.452, 1.453, 1.454]}, "charge_-2": {"change_in_formation_energy_meV": [298, 0, -292], "mean_distance_from_O_to_its_4_nearest_In_Å": [2.131, 2.139, 2.146], "mean_distance_from_O_to_its_1_nearest_O_Å": [1.459, 1.459, 1.459]}, "(+2/+1)_above_the_valence_band_eV": [0.695, 0.694, 0.693], "(+1/0)_above_the_valence_band_eV": [1.081, 1.105, 1.129], "(0/-2)_above_the_valence_band_eV": [2.425, 2.411, 2.395]}, "biaxial_strain_on_(0 0 1)_unless_another_is_named": {"strain_%": [-2.0, -1.0, 0.0, 1.0, 2.0], "stress_GPa": [-5.54, -2.7, 0.0, 2.56, 4.99], "volume_change_per_unit_strain": 1.02, "band_gap_eV": [2.72, 2.685, 2.637, 2.558, 2.467], "rise_of_the_valence_top_beyond_its_mean_slope_meV": [38, 15, 0, 13, 33], "charge_+2": {"plane": ["(0 0 1)", "(0 0 1)", null, "(1 0 0)", "(1 0 0)"], "change_in_formation_energy_meV": [302, 145, 0, -223, -430], "the_same_at_the_conduction_band_meV": [467, 240, 0, -382, -771], "mean_distance_from_O_to_its_2_nearest_O_Å": [1.401, 1.402, 1.405, 1.405, 1.406]}, "charge_+1": {"plane": ["(0 1 0)", "(0 1 0)", null, "(1 0 0)", "(1 0 0)"], "change_in_formation_energy_meV": [410, 202, 0, -206, -406], "the_same_at_the_conduction_band_meV": [493, 250, 0, -285, -576], "mean_distance_from_O_to_its_1_nearest_O_Å": [1.382, 1.381, 1.381, 1.382, 1.384]}, "charge_0": {"plane": ["(0 0 1)", "(0 0 1)", null, "(1 0 0)", "(1 0 0)"], "change_in_formation_energy_meV": [320, 162, 0, -197, -392], "mean_distance_from_O_to_its_1_nearest_O_Å": [1.447, 1.45, 1.453, 1.454, 1.454]}, "charge_-2": {"plane": ["(1 0 0)", "(1 0 0)", null, "(0 0 1)", "(0 0 1)"], "change_in_formation_energy_meV": [318, 157, 0, -234, -465], "mean_distance_from_O_to_its_4_nearest_In_Å": [2.129, 2.134, 2.139, 2.144, 2.148], "mean_distance_from_O_to_its_1_nearest_O_Å": [1.465, 1.462, 1.459, 1.458, 1.455]}, "(+2/+1)_above_the_valence_band_eV": [0.802, 0.751, 0.694, 0.711, 0.719], "(+1/0)_above_the_valence_band_eV": [1.014, 1.064, 1.105, 1.114, 1.118], "(0/-2)_above_the_valence_band_eV": [2.41, 2.409, 2.411, 2.393, 2.375]}, "uniaxial_stress_along_[1 1 0]_unless_another_is_named": {"strain_%": [-1.0, 0.0, 1.0], "stress_GPa": [-1.81, 0.0, 1.74], "volume_change_per_unit_strain": 0.35, "band_gap_eV": [2.654, 2.637, 2.612], "rise_of_the_valence_top_beyond_its_mean_slope_meV": [5, 0, 3], "charge_+2": {"direction": ["[1 -1 0]", null, "[0 1 -1]"], "change_in_formation_energy_meV": [18, 0, -121], "the_same_at_the_conduction_band_meV": [51, 0, -172], "mean_distance_from_O_to_its_2_nearest_O_Å": [1.403, 1.405, 1.403]}, "charge_+1": {"direction": ["[0 1 1]", null, "[0 1 -1]"], "change_in_formation_energy_meV": [19, 0, -128], "the_same_at_the_conduction_band_meV": [36, 0, -154], "mean_distance_from_O_to_its_1_nearest_O_Å": [1.381, 1.381, 1.383]}, "charge_0": {"direction": ["[0 1 1]", null, "[0 1 -1]"], "change_in_formation_energy_meV": [18, 0, -115], "mean_distance_from_O_to_its_1_nearest_O_Å": [1.452, 1.453, 1.453]}, "charge_-2": {"direction": ["[0 1 -1]", null, "[0 1 1]"], "change_in_formation_energy_meV": [26, 0, -92], "mean_distance_from_O_to_its_4_nearest_In_Å": [2.138, 2.139, 2.141], "mean_distance_from_O_to_its_1_nearest_O_Å": [1.461, 1.459, 1.459]}, "(+2/+1)_above_the_valence_band_eV": [0.695, 0.694, 0.687], "(+1/0)_above_the_valence_band_eV": [1.103, 1.105, 1.118], "(0/-2)_above_the_valence_band_eV": [2.415, 2.411, 2.422]}}, "run_times": ["HSE06 relaxation and search for lower states of the perfect supercell, in the DFT code (160 atoms): 33 s on one H200.", "HSE06 relaxation and search for lower states, in the DFT code, 3 runs (162 atoms): 36 to 45 s each on one H200.", "HSE06 relaxations and searches for lower states under strain of the perfect supercell, in the DFT code (160 atoms): 53 s on one H100.", "HSE06 relaxations and searches for lower states under strain of the perfect supercell, in the DFT code, 6 runs (160 atoms): 51 to 116 s each on one H200.", "HSE06 relaxations and searches for lower states under strain, in the DFT code, 3 runs (162 atoms): 222 to 255 s each on one H200.", "HSE06 relaxation and search for lower states, in the DFT code (162 atoms): 38 s on one H100.", "HSE06 relaxations and searches for lower states under strain, in the DFT code (162 atoms): 243 s on one H100.", "DD-r²SCAN relaxation and search for lower states of the perfect supercell, in the DFT code (160 atoms): 50 s on one H100.", "DD-r²SCAN relaxation and search for lower states, in the DFT code, 3 runs (162 atoms): 41 to 55 s each on one H200.", "DD-r²SCAN relaxation and search for lower states, in the DFT code (162 atoms): 47 s on one H100.", "r²SCAN relaxation and search for lower states of the perfect supercell, in the DFT code (160 atoms): 91 s on 16 vCPUs (AMD EPYC).", "r²SCAN relaxation and search for lower states, in the DFT code, 4 runs (162 atoms): 118 to 468 s each on 16 vCPUs (AMD EPYC, Intel Xeon).", "HSEsol relaxation and search for lower states of the perfect supercell, in the DFT code (160 atoms): 105 s on one H200.", "HSEsol relaxation and search for lower states, in the DFT code, 3 runs (162 atoms): 47 to 52 s each on one H200.", "HSEsol relaxation and search for lower states, in the DFT code (162 atoms): 63 s on one H100."]}